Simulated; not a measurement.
{"formula": "AgRhSnS4", "space_group": "Imma", "property": "phonon spectrum", "method": {"name": "harmonic phonons by finite displacements in r²SCAN", "program": "The DFT code for the forces and phonopy 4.13 for the interpolation, with our own scripts for the force constants and sums", "known_error": "In our tests of r²SCAN on insulators without moments, the highest optical frequency at Γ, without any longitudinal shift, was typically 1.3% from the measured one (91 crystals) and the entropy at 298 K 1.2% (62), with nine in ten within about 6 and 4%, but one soft polar mode was 30% too low."}, "notes": ["The force constants are from frozen waves at 5 distinct wavevectors, on a superlattice that is at least 14 Å across.", "The LO–TO splitting is from Born charges and ε∞ found by perturbation theory with r²SCAN.", "The sums over the modes are given whether or not the crystal survives to each temperature, and leave out anharmonicity and thermal expansion.", "An instability between the calculated wavevectors could be missed, as could a weak one to a uniform strain.", "The Debye temperature is that of a Debye spectrum with the same mean frequency, and can lie far from the usual one, which rests on the sound waves.", "The dispersion's lines are in the reciprocal axes of the conventional cell, and run from Γ up to the wave that doubles the primitive cell. A point with * is interpolated, which is least sure for the lowest branches, and can make a real mode imaginary. At ζ = 0 the longitudinal modes have their shift for that direction.", "Wavevectors q are in the reciprocal axes of the conventional cell.", "The values leave out spin–orbit coupling.", "The remaining notes are on the crystal's structure and ground state.", "r²SCAN puts Cu's and Ag's filled d levels too high, so such a compound's gap is typically 0.6 to 1.1 eV too narrow, and can close."], "structure": {"cell": {"a": 7.308, "b": 7.472, "c": 10.41}, "sites": [["Ag", "4e", 0, 0.25, 0.6405], ["Rh", "4c", 0.25, 0.25, 0.25], ["Sn", "4a", 0, 0, 0], ["S", "8h", 0, 0.041, 0.2434], ["S", "8i", 0.242, 0.25, 0.0204]], "relaxed_in": "r²SCAN", "starting_structure": "a guess, made by putting other elements into another crystal's structure, and relaxing or resizing it with learned potentials"}, "values": {"has_imaginary_modes": false, "highest_frequency_cm-1": 381, "optical_frequencies_at_gamma_cm-1": [75, 77, 77, 79, 80, 81, 82, 89, 105, 144, 163, 170, 181, 187, 215, 238, 244, 248, 269, 270, 270, 277, 278, 278, 279, 279, 290, 294, 297, 300, 301, 329, 330, 332, 338, 348, 354, 378, 381], "frequencies_at_zone_boundary_cm-1": {"q = (1/2, 0, 1/2)": [42, 47, 68, 69, 72, 73, 80, 85, 85, 105, 127, 138, 140, 149, 158, 166, 173, 201, 227, 235, 256, 257, 270, 271, 274, 279, 287, 287, 292, 296, 298, 304, 318, 319, 322, 324, 332, 333, 345, 354, 366, 375], "q = (0, 1/2, 1/2)": [45, 48, 62, 64, 77, 82, 82, 90, 99, 108, 114, 118, 142, 149, 164, 174, 177, 224, 244, 244, 260, 262, 274, 274, 277, 280, 281, 286, 288, 289, 291, 293, 302, 307, 322, 324, 325, 333, 342, 358, 373, 376], "q = (0, 0, 1)": [48, 57, 64, 73, 78, 82, 86, 86, 101, 119, 123, 126, 143, 144, 161, 170, 171, 218, 228, 249, 259, 268, 270, 273, 278, 283, 287, 287, 290, 292, 298, 299, 303, 309, 315, 319, 333, 334, 343, 352, 365, 371], "q = (1/2, 1/2, 0)": [58, 58, 63, 63, 78, 78, 93, 93, 117, 117, 122, 122, 144, 144, 155, 155, 187, 187, 242, 242, 263, 263, 272, 272, 273, 273, 278, 278, 293, 293, 304, 304, 318, 318, 319, 319, 337, 337, 343, 343, 370, 370]}, "dispersion_cm-1": {"(ζ, 0, 0)": {"ζ = 0": [0, 0, 0, 75, 77, 77, 79, 80, 81, 83, 89, 108, 144, 163, 169, 181, 189, 215, 238, 244, 248, 269, 270, 274, 277, 278, 278, 279, 279, 290, 294, 297, 301, 302, 329, 330, 338, 339, 348, 354, 378, 381], "ζ = 1/2*": [43, 57, 64, 66, 75, 76, 80, 86, 98, 100, 107, 144, 146, 146, 153, 161, 182, 201, 222, 243, 252, 267, 268, 271, 273, 276, 282, 282, 294, 299, 301, 301, 312, 318, 323, 333, 334, 335, 343, 351, 369, 372], "ζ = 1": [48, 57, 64, 73, 78, 82, 86, 86, 101, 119, 123, 126, 143, 144, 161, 170, 171, 218, 228, 249, 259, 268, 270, 273, 278, 283, 287, 287, 290, 292, 298, 299, 303, 309, 315, 319, 333, 334, 343, 352, 365, 371]}, "(0, ζ, 0)": {"ζ = 0": [0, 0, 0, 75, 77, 77, 80, 81, 81, 82, 91, 105, 144, 163, 181, 184, 187, 215, 238, 244, 258, 269, 270, 270, 277, 278, 278, 279, 279, 290, 294, 297, 300, 310, 329, 330, 332, 338, 348, 354, 378, 381], "ζ = 1/2*": [45, 52, 59, 71, 79, 80, 87, 98, 102, 104, 109, 116, 119, 166, 167, 174, 176, 223, 241, 243, 270, 270, 270, 272, 273, 275, 281, 285, 291, 292, 293, 293, 297, 307, 321, 327, 328, 328, 350, 352, 374, 375], "ζ = 1": [48, 57, 64, 73, 78, 82, 86, 86, 101, 119, 123, 126, 143, 144, 161, 170, 171, 218, 228, 249, 259, 268, 270, 273, 278, 283, 287, 287, 290, 292, 298, 299, 303, 309, 315, 319, 333, 334, 343, 352, 365, 371]}, "(0, 0, ζ)": {"ζ = 0": [0, 0, 0, 75, 77, 77, 79, 80, 81, 82, 89, 105, 147, 163, 169, 187, 192, 215, 243, 244, 248, 269, 270, 270, 278, 278, 279, 279, 283, 290, 294, 297, 300, 301, 329, 330, 332, 338, 350, 354, 378, 381], "ζ = 1/2*": [38, 43, 68, 69, 73, 78, 82, 83, 91, 91, 102, 111, 144, 161, 161, 178, 186, 228, 230, 234, 264, 266, 269, 272, 276, 279, 283, 288, 288, 291, 294, 298, 301, 301, 324, 330, 331, 332, 349, 350, 372, 378], "ζ = 1": [48, 57, 64, 73, 78, 82, 86, 86, 101, 119, 123, 126, 143, 144, 161, 170, 171, 218, 228, 249, 259, 268, 270, 273, 278, 283, 287, 287, 290, 292, 298, 299, 303, 309, 315, 319, 333, 334, 343, 352, 365, 371]}}, "density_of_states": {"bin_width_cm-1": 20, "percent_of_modes": [0, 1, 4, 9, 7, 5, 3, 4, 5, 2, 1, 3, 4, 13, 12, 7, 9, 5, 5, 0]}, "mean_frequency_cm-1": 219, "mean_frequency_by_element_cm-1": {"Ag": 84, "Rh": 196, "Sn": 141, "S": 279}, "debye_temperature_of_the_mean_frequency_K": 421, "widest_gap_cm-1": 6, "branch_groups": [{"branches": 40, "range_cm-1": [0, 358], "kinetic_energy_percent": {"S": 55, "Ag": 15, "Rh": 15, "Sn": 15}}, {"branches": 2, "range_cm-1": [364, 381], "kinetic_energy_percent": {"S": 95}}], "zero_point_energy_meV_per_atom": 40.8, "vibrational_free_energy_meV_per_atom": {"50 K": 40, "100 K": 37, "200 K": 22, "298 K": -3, "600 K": -122, "1000 K": -337}, "vibrational_entropy_J_per_K_mol_atoms": {"50 K": 3.0, "100 K": 9.0, "200 K": 20.3, "298 K": 28.8, "600 K": 45.2, "1000 K": 57.7}, "isochoric_heat_capacity_J_per_K_mol_atoms": {"50 K": 5.5, "100 K": 12.3, "200 K": 19.8, "298 K": 22.4, "600 K": 24.3, "1000 K": 24.7}, "isochoric_specific_heat_at_298_K_J_per_g_K": 0.342, "mean_on_site_force_constant_N_per_m": {"Ag": 56, "Rh": 271, "Sn": 178, "S": 157}, "rms_displacement_along_one_axis_at_298_K_Å": {"Ag": 0.118, "Rh": 0.069, "Sn": 0.086, "S": 0.083}, "rms_displacement_along_one_axis_at_0_K_Å": {"Ag": 0.046, "Rh": 0.033, "Sn": 0.037, "S": 0.047}, "rms_displacement_by_axis_at_298_K_Å": {"Ag": {"a": 0.121, "b": 0.114, "c": 0.118}, "Rh": {"a": 0.067, "b": 0.071, "c": 0.068}, "Sn": {"a": 0.093, "b": 0.083, "c": 0.081}, "S": {"a": 0.082, "b": 0.086, "c": 0.082}}}, "ground_state": {"method": "r²SCAN", "program": "dft", "energy_above_hull_meV_per_atom": 0, "magnetic_order": "none"}, "notes_on_the_results": {"notes": ["The optical frequencies at Γ are without the shift of the longitudinal modes, which takes none above the highest.", "The zone's boundary is listed only where a wave doubles the cell. The softest mode there has 39% of its kinetic energy on Sn, 32% on Ag and 21% on S, and moves the atoms mostly along b."]}, "run_times": {"this_property": ["r²SCAN single point (14 atoms, 128 k-points): 34 s on 4 vCPUs (AMD EPYC).", "r²SCAN single point, 64 runs: from 15 s (14 atoms, 128 k-points) to 43 s (28 atoms, 64 k-points) on 16 vCPUs, summing to 30 min.", "r²SCAN DFPT permittivity and Born charges with their ground state (14 atoms, 72 k-points, further k-points of its own for the field's response): 52 s on 16 vCPUs (AMD EPYC).", "phonopy, phonon spectrum and thermal properties from given force constants (14 atoms): 3 s on 4 vCPUs (AMD EPYC).", "phonopy, phonon density of states from given force constants (14 atoms): 2 s on 4 vCPUs (AMD EPYC).", "phonopy, phonon dispersion from given force constants (14 atoms): 1 s on 4 vCPUs (AMD EPYC).", "Together these used 8.4 vCPU-hours."]}}